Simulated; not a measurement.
{"series": "Ir clusters on W(110), with half a layer of O in threefold hollows (2×1)", "what_changes": "the number of atoms", "about": "These values are gathered from the members' own records, and the series may have further members that aren't given here. A pair of members is compared in the methods that have both. The methods disagree on it if two put it in opposite orders, each by more than any stated margin, and it's otherwise too close to tell if one is within that margin. Signs are counted likewise. A percentage is null where the mean size is within the margin. Agreement between methods doesn't show that they're right.", "quantities": [{"quantity": "energy per atom over the bulk metal, in eV", "methods_and_checks": ["Slab DFT in our DFT code, on the lowest flat and heaped clusters that a search with learned potentials and DFT found. Each semilocal method relaxed those, and any hybrid's or VASP's values are single points. A positive binding is a gain. One that breaks or much stretches a bond of the slab counts as reacted, and is used only where no other was found, or where most clusters react. A cluster is heaped if an atom sits on top of others, or stands over 1.2 Å above one and clearly further from the slab, so an upright one counts. Any other is called flat, and can be tilted, puckered or even three-dimensional. Either may be a saddle. This method missed our own marks against measurements. In r²SCAN+rVV10, dimers' binding on metals had a median error of 47% (0.09 eV; always guessing the measured median gives 34%), too strong in 6 of 14, with the right sign in 10 of 11 changes over 0.1 eV. Lone atoms' binding, nearly all on metals, had a median error of 26% (0.53 eV; always guessing the measured median gives 15%), too strong in 21 of 26, with the right sign in 48 of 62 changes over 0.1 eV. Whether the flat cluster of six is the lower gave the observed wetting in 50 of 59 pairs, and wrongly said 'wets' in 9 and 'does not wet' in 0, while guessing that metals alone are wetted gets 50. No nitride, silica or passivated face was among these. The search can miss a form's lowest cluster, and the slab, its mesh or a sheet's cell can be too small. A search of twice the effort from another seed, on 25 random pairs whose surface mostly stays intact, ended over 0.1 eV lower for 8 of 129 structures and as much higher for 1 (by at most 1.2 eV, or 11% of that one's binding against free atoms). It found 6 forms that the first hadn't, and missed 3. With a denser mesh (and a metal one layer thicker) or a wider sheet, the binding per atom of 12 clusters of four against free atoms moved by at most 0.09 eV (2%). Heaped less flat moved by at most 0.11 eV (10% of its mean size), but for one case whose new search missed the lowest heap, by 2.0 eV."], "members": [{"member": "2 atoms", "note": "The surface reacts, and a lower structure may well have been missed.", "r²SCAN+rVV10": 0.69, "RPBE": 0.47, "PBEsol": 0.76}, {"member": "3 atoms", "note": "The surface reacts, and a lower structure may well have been missed.", "r²SCAN+rVV10": 0.7, "RPBE": 0.54, "PBEsol": 0.68}], "agreement": {"margin": 0.04, "all methods": {"on_each_member's_sign": {"agree": 2, "disagree": 0}, "on_each_pair's_order": {"agree": 0, "disagree": 1}}, "RPBE against r²SCAN+rVV10": {"on_each_member's_sign": {"agree": 2, "disagree": 0}, "on_each_pair's_order": {"agree": 0, "disagree": 0, "too_close_to_tell": 1}, "mean_difference": -0.19, "mean_absolute_difference_as_percent_of_the_mean_size": 27.3, "mean_absolute_difference_in_changes_between_members_as_percent_of_their_mean_size": null}, "PBEsol against r²SCAN+rVV10": {"on_each_member's_sign": {"agree": 2, "disagree": 0}, "on_each_pair's_order": {"agree": 0, "disagree": 0, "too_close_to_tell": 1}, "mean_difference": 0.025, "mean_absolute_difference_as_percent_of_the_mean_size": 6.5, "mean_absolute_difference_in_changes_between_members_as_percent_of_their_mean_size": null}}}]}